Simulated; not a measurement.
{"formula": "Ba2ReH7", "space_group": "Fmm2", "property": "effective masses", "method": {"name": "r²SCAN without spin–orbit coupling or phonons, as the bare bands' conductivity masses, averaged over each edge's carriers at 300 K", "program": "The DFT code and BoltzTraP2 26.3.1", "known_error": "We have no test on bands as narrow as its holes', whose masses depend strongly on the functional, and whose real carriers often hop as small polarons, while in our tests the electrons' masses of 12 semiconductors were 8% off HSE06's."}, "notes": ["A carrier's mass is the harmonic mean over directions.", "The distance to the next band is the least at one k-point, among the states within 0.1 eV of the edge.", "Spin–orbit coupling on its heavy atoms can change the masses markedly.", "Coordinates of k are in the reciprocal axes of the conventional cell.", "The remaining notes are on the crystal's structure and ground state.", "The gap in r²SCAN is typically 20 to 30% too narrow, by our tests.", "With spin–orbit coupling a gap in r²SCAN is usually too narrow, so it needn't be nearer the real one than the gap without."], "values": {"electron_mass_mₑ": 0.94, "electron_masses_by_direction_mₑ": {"along c": 0.69, "along b": 0.81, "along a": 2.0}, "electron_density_of_states_mass_mₑ": 1.3, "effective_density_of_conduction_states_at_300_K_per_cm3": 3.7e+19, "conduction_bottom_at": "zone-boundary point k = (1, 0, 0)", "distance_to_the_next_conduction_band_eV": 0.16, "hole_mass_mₑ": 3.6, "hole_masses_by_direction_mₑ": {"along b": 3.3, "along c": 3.7, "along a": 3.8}, "hole_density_of_states_mass_mₑ": 5.4, "effective_density_of_valence_states_at_300_K_per_cm3": 3.1e+20, "valence_top_at": "Γ", "distance_to_the_next_valence_band_eV": 0.0}, "structure": {"cell": {"a": 8.201, "b": 8.696, "c": 8.097}, "sites": [["Ba", "8b", 0.25, 0.25, 0], ["Re", "4a", 0, 0, 0.2461], ["H", "4a", 0, 0, 0.4663], ["H", "8c", 0, 0.2058, 0.2469], ["H", "8d", 0.1096, 0, 0.0698], ["H", "8d", 0.2085, 0, 0.2945]], "relaxed_in": "r²SCAN", "starting_structure": "a guess, made by putting other elements into another crystal's structure, and relaxing or resizing it with learned potentials"}, "ground_state": {"method": "r²SCAN", "program": "dft", "energy_above_hull_meV_per_atom": 0, "magnetic_order": "none"}, "notes_on_the_results": {"notes": ["Two bands meet at the valence top, to within 5 meV.", "The remaining notes are on the crystal's structure and ground state.", "The crystal's relaxation began in space group Cm with 10 atoms in the primitive cell, and ended within 0.03 Å of the higher symmetry of space group Fmm2."]}, "run_times": {"this_property": ["r²SCAN single point with band energies (10 atoms, 4×4×4 k-mesh, bands at 100 k-points): 13 s on 4 vCPUs (AMD EPYC).", "r²SCAN single point with band energies, 4 runs (10 atoms, 4×4×4 k-mesh): from 5 s (bands at 297 k-points) to 19 s (bands at 320 k-points) on 16 vCPUs, summing to 38 s.", "BoltzTraP2, band interpolation and Boltzmann transport (10 atoms, 4 bands, 621 irreducible k-points): 11 s on 4 vCPUs (AMD EPYC).", "Together these used 12 vCPU-minutes."]}}